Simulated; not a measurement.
{"subject": "Segregation of Be to the Σ5 (310)[001] symmetric tilt boundary of Mo (bcc)", "series": ["Guests at the Σ5 (310)[001] symmetric tilt boundary of Mo (bcc), in which the guest changes", "Be at the grain boundaries of Mo (bcc), in which the boundary changes", "Be at the Σ5 (310)[001] symmetric tilt boundary of bcc metals, in which the host changes"], "method": "Plane-wave PAW r²SCAN, at a cutoff of 450 eV, with no spin–orbit coupling, zero-point energy or entropy. The periodic cell has 130 sites and one guest for every 0.78 nm² of the boundary, 9.3 Å from its images. Its size is fixed, and its second boundary, whose atoms are held, is 13.2 Å away. The learned potential PET-MAD proposed forms at the boundary from 56 starts. r²SCAN relaxed 6 of those forms, mostly the likeliest to be lowest. The perfect crystal, in a cell of 128 sites, was searched likewise. The starts had the guest both on sites and in holes, and an atom that it replaces goes to the perfect crystal. A guest beside a vacancy wasn't tried, and a large one may lie lower there. Relaxations ran to 0.015 eV/Å, looser than the program's default, on 5 k-points with a Gaussian smearing of 0.25 eV. Each energy is a single point on 26 k-points, at a smearing of 0.15 eV, with a search for lower electronic states, extrapolated to no smearing. In those the program solves a few k-points and interpolates to the rest, which isn't its default, and the search's trials take a coarser mesh. The other cells' meshes are about as dense. The other methods are such single points on r²SCAN's lowest structures, scaled to their own volume of Mo: PBEsol (300 eV, lengths × 0.9932) and RPBE (300 eV, lengths × 1.008). Neighbours are an element's atoms up to 1.25 times as far as its nearest. A Bader charge is left out where the program warned that the basins are ill-defined. A segregation energy is a form's energy less that of the guest's lowest form in the perfect crystal, so a negative one means that the boundary binds it. Whether the guest would dissolve or precipitate isn't tested.", "known_errors": "In our tests on 14 cases in metals, twice the area moved the lowest segregation energy by 0.04 eV on average (6% of the mean size, and at most 0.20 eV), and the change in the work of separation by 0.05 eV on average (5% of the mean size, and at most 0.39 eV). Harder searches on other potentials found a form over 0.05 eV lower, in the bulk or at the boundary, in none of 40 random cases, and on the faces in 1 of 40.", "lab_check": "This sort missed its lab check, of segregation energies in metals. Differences between guests' enthalpies in one metal were off by 0.43 eV, or 139% of their measured size. The median of three of our higher-energy boundaries stood for a polycrystal. Ours is the lowest site's energy at 0 K, while a measurement is made hot, and averages over many sites.", "clean_boundary": {"method": "r²SCAN", "crystal": "bcc", "sigma": 5, "disorientation_deg": 36.87, "energy_J_m2": 1.835, "excess_volume_A": 0.24, "work_of_separation_J_m2": 4.91, "roomiest_hole_radius_A": 2.19, "roomiest_hole_radius_in_the_bulk_A": 1.76, "repeat_in_coincidence_cells": 1, "found_by": "A search of 1,734 trials on interatomic potentials, ranked by the learned PET-MAD, varied the grains' slide, the boundary's number of atoms and its repeat, at the crystal's composition. r²SCAN relaxed the lowest candidates, and this is the lowest of those that ended soundly, or the simplest that ties with it."}, "in_the_perfect_crystal": [{"form": "in place of Mo", "r²SCAN": {"site_without_the_guest": {"neighbours": "14 Mo at a mean 2.91 Å", "Voronoi_volume_A3": 15.6}, "guest_to_neighbours_A": {"Mo": [2.73, 2.73, 2.73, 2.73, 2.73, 2.73, 2.73, 2.73, 3.09, 3.09, 3.1, 3.1, 3.1, 3.1]}, "guest_Voronoi_volume_A3": 15.4, "largest_move_of_the_host_A": 0.06, "guest_Bader_charge_e": 0.71}}], "at_the_boundary": [{"form": "interstitial, on the plane", "such_places_per_nm2": 6.37, "r²SCAN": {"nearest_site_of_the_clean_cell_A": 2.01, "guest_to_neighbours_A": {"Mo": [2.28, 2.28, 2.39, 2.39, 2.4, 2.4, 2.48, 2.48]}, "guest_Voronoi_volume_A3": 11.2, "largest_move_of_the_host_A": 0.3, "segregation_energy_eV": -1.16}}, {"form": "in place of Mo, 1.2 Å from the plane", "such_places_per_nm2": 12.74, "r²SCAN": {"site_without_the_guest": {"neighbours": "11 Mo at a mean 2.87 Å", "Voronoi_volume_A3": 16.4}, "guest_off_that_site_A": 0.35, "guest_to_neighbours_A": {"Mo": [2.47, 2.53, 2.55, 2.6, 2.66, 2.73, 2.87, 2.87, 2.88, 2.9]}, "guest_Voronoi_volume_A3": 15.1, "largest_move_of_the_host_A": 0.17, "guest_Bader_charge_e": 0.86, "segregation_energy_eV": -0.5}}, {"form": "in place of Mo, 2.1 Å from the plane", "such_places_per_nm2": 12.74, "r²SCAN": {"site_without_the_guest": {"neighbours": "13 Mo at a mean 2.90 Å", "Voronoi_volume_A3": 16.0}, "guest_to_neighbours_A": {"Mo": [2.63, 2.64, 2.64, 2.65, 2.68, 2.68, 2.81, 2.91, 3.06, 3.07, 3.12, 3.13, 3.16]}, "guest_Voronoi_volume_A3": 15.4, "largest_move_of_the_host_A": 0.11, "guest_Bader_charge_e": 0.6, "segregation_energy_eV": -0.14}}, {"form": "interstitial, 0.8 Å from the plane", "such_places_per_nm2": 12.74, "r²SCAN": {"nearest_site_of_the_clean_cell_A": 1.26, "guest_to_neighbours_A": {"Mo": [2.22, 2.3, 2.31, 2.43, 2.45, 2.47, 2.58, 2.63]}, "guest_Voronoi_volume_A3": 12.2, "largest_move_of_the_host_A": 0.99, "segregation_energy_eV": -0.05}}, {"form": "in place of Mo, 3.1 Å from the plane (the tightest site)", "such_places_per_nm2": 12.74, "r²SCAN": {"site_without_the_guest": {"neighbours": "13 Mo at a mean 2.88 Å", "Voronoi_volume_A3": 15.6}, "guest_to_neighbours_A": {"Mo": [2.64, 2.67, 2.69, 2.71, 2.71, 2.73, 2.74, 2.78, 3.0, 3.04, 3.06, 3.14, 3.17]}, "guest_Voronoi_volume_A3": 15.3, "largest_move_of_the_host_A": 0.06, "guest_Bader_charge_e": 0.69, "segregation_energy_eV": 0.06}}, {"form": "in place of Mo, on the plane (the roomiest site)", "such_places_per_nm2": 6.37, "r²SCAN": {"site_without_the_guest": {"neighbours": "12 Mo at a mean 2.95 Å", "Voronoi_volume_A3": 17.3}, "guest_off_that_site_A": 0.49, "guest_to_neighbours_A": {"Mo": [2.55, 2.56, 2.58, 2.61, 2.67, 2.77, 2.78, 2.96, 3.02]}, "guest_Voronoi_volume_A3": 16.4, "largest_move_of_the_host_A": 0.13, "guest_Bader_charge_e": 0.81, "segregation_energy_eV": 0.07}}], "lowest_form": {"segregation_energy_eV": {"r²SCAN": -1.16, "PBEsol": -1.07, "RPBE": -1.06}, "agreement": "The methods agree on the sign. In r²SCAN, PBEsol and RPBE the boundary binds the guest. They span 0.10 eV, or 9% of the largest."}, "cohesion": {"method": "The cell is parted at the weakest cut that was found for the clean boundary (others may be as weak) by 13 Å of vacuum, with a dipole correction, and relaxed. The change in the work of separation is the guest's energy on the faces less that in its lowest form at the boundary (Rice and Wang's measure), so a positive one strengthens it and a negative one embrittles it. This is ideal brittle parting, with no plasticity, and it matters only as far as the guest gathers there. r²SCAN relaxed 2 of the potential's forms on the faces.", "lab_check": "This sort passed its lab check, of the sign of a guest's effect on cohesion in metals. Most of those measurements are loose, and the size of the change is unchecked.", "with_the_guest_in_its_lowest_form_on_or_just_under_either_face": {"form": "in place of Mo, 0.2 Å beneath the outermost plane of a face", "r²SCAN": {"site_without_the_guest": {"neighbours": "7 Mo at a mean 2.79 Å"}, "guest_to_neighbours_A": {"Mo": [2.45, 2.45, 2.52, 2.52, 2.66]}, "largest_move_of_the_host_A": 0.11, "change_in_work_function_eV": 0.04, "segregation_energy_eV": -1.49}, "change_in_work_of_separation_eV_per_guest": {"r²SCAN": -0.33, "PBEsol": -0.33, "RPBE": -0.23}, "at_this_coverage": {"r²SCAN": {"J_m2": -0.07, "percent_of_the_clean_work": -1.4}}, "agreement": "The methods agree on the sign. In r²SCAN, PBEsol and RPBE it lowers the work of separation of the boundary. They span 0.10 eV, or 30% of the largest."}, "with_the_guest_left_where_that_cut_finds_it": {"form": "added, 0.7 Å beyond the outermost plane of a face", "r²SCAN": {"guest_to_neighbours_A": {"Mo": [2.43, 2.43, 2.49, 2.49, 2.59, 3.0]}, "largest_move_of_the_host_A": 0.12, "guest_Bader_charge_e": 0.95, "change_in_work_function_eV": 0.19, "segregation_energy_eV": -1.14}, "change_in_work_of_separation_eV_per_guest": {"r²SCAN": 0.01, "PBEsol": 0.03, "RPBE": 0.1}, "at_this_coverage": {"r²SCAN": {"J_m2": 0.0, "percent_of_the_clean_work": 0.0}}, "agreement": "In RPBE it raises the work of this parting, which isn't the easiest. In r²SCAN and PBEsol the value is within 0.05 eV of zero. They span 0.09 eV, or 90% of the largest."}}, "structure": {"about": "The lowest form at the boundary, relaxed in r²SCAN, in Å, from the guest outwards. The boundary is normal to z.", "cell": [[7.877, 4.982, 0.0], [-7.877, 4.982, 0.0], [0.0, 0.0, 26.391]], "atoms": "Be 0.00 0.00 0.00; Mo -1.38 1.18 1.38; Mo 1.38 1.18 -1.37; Mo 0.24 -0.88 2.21; Mo -0.24 -0.88 -2.21; Mo -1.58 -1.80 0.04; Mo 1.59 -1.80 -0.04; Mo -1.86 1.11 -1.19; Mo 1.87 1.10 1.20; Mo 0.00 3.02 0.00; Mo -2.91 -0.88 2.15; Mo 2.91 -0.88 -2.15; Mo -0.28 2.15 -3.15; Mo 0.27 2.15 3.15; Mo -0.37 -3.84 -1.20; Mo 0.37 -3.85 1.20; Mo -3.40 -0.86 -2.10; Mo 3.40 -0.86 2.10; Mo -1.31 0.13 4.18; Mo 1.31 0.13 -4.18; Mo -1.30 -2.85 3.13; Mo 1.30 -2.85 -3.13; Mo -1.85 0.14 -4.14; Mo 1.85 0.14 4.14; Mo 1.85 -2.84 3.13; Mo -1.85 -2.85 -3.13; Mo -4.38 1.12 1.22; Mo 4.39 1.12 -1.22; Mo 1.30 4.13 -2.10; Mo -1.29 4.13 2.10; Mo 2.90 2.17 -3.18; Mo -2.90 2.17 3.17; Mo -4.71 -1.83 -0.01; Mo 4.71 -1.83 0.00; Mo 3.42 2.14 3.12; Mo -3.43 2.14 -3.12; Mo -5.07 1.12 -1.21; Mo 5.08 1.12 1.21; Mo -0.28 -1.86 -5.13; Mo 0.28 -1.86 5.14; Mo -4.46 0.13 4.14; Mo 4.46 0.13 -4.14; Mo 1.30 3.14 -5.11; Mo -1.30 3.14 5.12; Mo 2.87 -1.85 -5.12; Mo -2.87 -1.85 5.12; Mo 0.29 1.14 6.12; Mo -0.29 1.14 -6.12; Mo -1.86 3.13 -5.11; Mo 1.86 3.13 5.11; Mo -3.42 -1.84 -5.12; Mo 3.42 -1.84 5.12; Mo -6.04 -0.88 2.10; Mo 6.04 -0.88 -2.10; Mo 5.00 0.14 4.13; Mo -5.00 0.14 -4.13; Mo 2.87 1.14 -6.12; Mo -2.87 1.14 6.12; Mo 3.44 1.14 6.11; Mo -3.44 1.14 -6.11; Mo 1.28 -0.86 -7.13; Mo -1.29 -0.86 7.13; Mo 1.29 -3.84 -6.11; Mo -1.29 -3.84 6.11; Mo 1.87 -0.86 7.12; Mo -1.87 -0.86 -7.12; Mo 0.29 4.12 7.11; Mo -0.29 4.12 -7.11; Mo 4.43 -0.86 -7.12; Mo -4.44 -0.86 7.12; Mo -1.28 2.13 8.11; Mo 1.28 2.13 -8.11; Mo -1.87 2.13 -8.11; Mo 1.88 2.13 8.11; Mo -0.30 -2.85 -8.11; Mo 0.30 -2.85 8.11; Mo 6.01 1.14 -6.11; Mo -7.60 0.14 4.13; Mo -6.02 1.14 6.11; Mo 7.60 0.13 -4.13; Mo 5.02 -0.86 7.12; Mo -5.02 -0.86 -7.12; Mo -2.85 -2.85 8.11; Mo 2.85 -2.85 -8.11; Mo -0.30 0.15 -9.09; Mo 0.30 0.15 9.09; Mo 4.43 2.13 -8.11; Mo -4.43 2.13 8.11; Mo 2.85 0.15 -9.09; Mo -2.85 0.15 9.09; Mo 3.46 0.15 9.09; Mo -3.46 0.15 -9.09; Mo -1.25 -1.86 10.10; Mo 1.25 -1.86 -10.10; Mo 1.90 -1.86 10.09; Mo -1.90 -1.86 -10.09; Mo 0.32 3.12 10.09; Mo -0.32 3.12 -10.09; Mo 6.00 0.15 -9.09; Mo -6.00 0.15 9.09; Mo -2.83 3.12 10.09; Mo 2.83 3.12 -10.09; Mo -4.41 -1.86 10.09; Mo 4.41 -1.86 -10.09; Mo 1.27 1.15 -11.09; Mo -1.27 1.15 11.09; Mo 6.61 0.15 9.09; Mo -6.61 0.15 -9.09; Mo -1.88 1.15 -11.09; Mo 1.88 1.15 11.09; Mo -0.31 -3.83 -11.09; Mo 0.31 -3.83 11.09; Mo 4.42 1.15 -11.09; Mo -4.42 1.15 11.09; Mo 0.42 -0.85 12.00; Mo -0.42 -0.85 -12.00; Mo -5.03 1.15 -11.09; Mo 5.03 1.15 11.09; Mo -2.73 -0.85 12.00; Mo 2.73 -0.85 -12.00; Mo 3.57 -0.85 12.00; Mo -3.57 -0.85 -12.00; Mo -1.15 4.13 12.00; Mo 1.15 4.13 -12.00; Mo 0.00 2.09 13.20; Mo 5.88 -0.85 -12.00; Mo -5.88 -0.85 12.00; Mo 1.57 -2.89 13.20; Mo -1.58 -2.89 13.20; Mo 3.15 2.09 13.20; Mo -3.15 2.09 13.20"}, "run_times": ["relaxations with the learned potential PET-MAD, which propose the guest's sites, 4 runs (128 to 130 atoms): 62 to 178 s each on 16 vCPUs (AMD EPYC, Intel Xeon).", "r²SCAN relaxation, 13 runs (128 to 131 atoms): 176 to 700 s each on 8 vCPUs (AMD EPYC, Intel Xeon).", "r²SCAN single point, with a search for lower electronic states, in the DFT code, 9 runs (128 to 131 atoms): 340 to 1,580 s each on 16 vCPUs (AMD EPYC, Intel Xeon, Intel Xeon 6975P-C).", "PBEsol stresses of the perfect crystal, for its lattice, in the DFT code (1 atoms): 5 s on 16 vCPUs (AMD EPYC).", "PBEsol single point, with a search for lower electronic states, in the DFT code, 3 runs (128 to 130 atoms): 144 to 357 s each on 16 vCPUs (AMD EPYC, Intel Xeon).", "RPBE stresses of the perfect crystal, for its lattice, in the DFT code (1 atoms): 4 s on 16 vCPUs (AMD EPYC).", "RPBE single point, with a search for lower electronic states, in the DFT code, 3 runs (128 to 130 atoms): 100 to 261 s each on 16 vCPUs (AMD EPYC, Intel Xeon).", "PBEsol single point, with a search for lower electronic states, in the DFT code, 3 runs (130 to 131 atoms): 21 to 39 s each on one H100.", "RPBE single point, with a search for lower electronic states, in the DFT code, 3 runs (130 to 131 atoms): 24 to 27 s each on one H100.", "r²SCAN relaxation (129 atoms): 552 s on 16 vCPUs (Intel Xeon).", "r²SCAN relaxation, 3 runs (130 to 131 atoms): 15 to 17 s each on one H100.", "r²SCAN single point, with a search for lower electronic states, in the DFT code (130 atoms): 69 s on one H200.", "r²SCAN single point, with a search for lower electronic states, in the DFT code, 2 runs (130 to 131 atoms): 69 s each on one H100.", "PBEsol single point, with a search for lower electronic states, in the DFT code (130 atoms): 28 s on one H200.", "RPBE single point, with a search for lower electronic states, in the DFT code (130 atoms): 28 s on one H200."]}